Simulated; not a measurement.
{"material": "Pm-3m NbIr₃(110) on F-43m GaAs(110)", "family": "metals on semiconductors and insulators", "design": {"substrate": "GaAs", "film": "NbIr3", "fit": 1}, "method": "One abrupt interface between two stoichiometric slabs in vacuum, at 0 K, with the film strained to the substrate. Indices are on the axes of each space group's standard setting. Each crystal was relaxed beforehand in r²SCAN+rVV10 in VASP. The learned potential PET-MAD ranked its faces and endings, and with D3 chose the arrangement, and but for magnetic metals and some other magnets set the film's thinning and inner displacements and each slab's far face, which DFT holds as they are. r²SCAN+rVV10 in our DFT code (PAW, 480 eV, dipole correction) relaxed up to 6 Å on each side of the interface, and the same atoms of each slab alone, for up to three pairs of endings. The values are those of the pair with the highest work of separation less the cost of its two cuts, which is the potential's less what the bare slabs gain in DFT. Band edges are those of the unstrained bulk crystals in HSE06, plus any spin–orbit shift from r²SCAN in VASP, lined up by the atoms' potentials in each slab's middle, and followed to the interface along any field there.", "check_against_measurements": {"summary": "The barriers were compared with published measurements on 249 pairs, whatever face was measured and with a pair's two barriers related by its measured gap, and were 0.45 eV off for electrons and 0.53 for holes (root mean square), with the largest misses on wide gaps. Their differences between two substrates under one metal beat predicting none, though for electrons only narrowly without the gaps of over 5 eV, but those between two metals on one substrate didn't: they were 0.44 eV off against 0.38, though 70% of those measured at 0.2 eV or more had the right sign. The works were compared with those of 62 pairs, mostly from liquid drops on ceramics or glass and then raised by 28% (the median by which the solid metals' calculated surface energies exceed their liquids' measured surface tensions), and were 0.76 J/m² too high on average, most of all on nitrides, SiC and diamond, and their differences were worse than predicting none (1.04 against 0.54 J/m²). The dipole is unchecked. Where two metals' barriers were calculated to differ by 0.65 eV or more, the measured difference was typically a third of that, so a ranking of metals is the calculation's, and may not hold in real contacts. The 25 electron barriers that were calculated at 0.6 eV or less, with 1.5 eV or more for holes, were 0.5 eV too low on average. About a fifth of the library was added after this comparison: most of its magnets, ordered alloys and semimetals, every crystal of over 24 atoms, and those with Pr, Nd or a noble gas. Eleven electron barriers with those metals, seven of them Cr's, were then 0.77 eV off, or 0.43 without Cr on BN, which was 2.2 eV too low. Three more were stopped unfinished.", "properties": {"electron barrier": {"bar": "missed, with an error in a change of substrate of 0.63 eV, against a bar of 0.40 and 1.31 for predicting no change", "least_change_taken_as_resolved": "0.65 eV"}, "hole barrier": {"bar": "missed, with an error in a change of substrate of 0.80 eV, against a bar of 0.40 and 1.71 for predicting no change", "least_change_taken_as_resolved": "0.8 eV"}}, "failed": {"a barrier's change between two metals on one substrate": "an error of 0.44 eV, against a bar of 0.40 and 0.38 for predicting no change", "work of separation": "an error in a change of 1.04 J/m², against a bar of 0.45 and 0.54 for predicting no change"}}, "known_limit": "Against measurements of liquid metals on crystals with a gap, this method's works of separation did worse than predicting no change. They are those of ideal, clean faces, and can be many times the measured ones, above all on diamond, SiC and nitrides. Our DFT code often warns that a k-mesh, which is shifted off Γ, lacks the crystal's symmetry. For 107 bulk crystals with that warning, the HSE06 gaps were within 0.1 eV of VASP's. Its effect on the slabs is untested.", "warnings": ["Nothing tests how far the two crystals would react in time, or whether this interface could be grown. Other faces, endings or oxygen contents can give very different values."], "caution": "Some of these results are doubtful; see the notes after them.", "substrate": {"formula": "GaAs", "space_group": "F-43m", "lattice_lengths_A": [5.65, 5.65, 5.65], "face": "(110)", "cells_in_the_ending": 1, "outer_planes_before_relaxing": "GaAs, GaAs at 2.0 Å", "on_the_relaxed_bare_face": "each element's outermost atom lies at a depth of 0.0 Å for As and 0.7 Å for Ga", "hse06_gap_eV": 1.31, "r2scan_rvv10_gap_without_spin_orbit_coupling_eV": 1.02, "spin_orbit_coupling_included": true, "bare_ionisation_energy_eV": 5.17, "bare_electron_affinity_eV": 3.86}, "film": {"formula": "NbIr3", "space_group": "Pm-3m", "lattice_lengths_A": [3.888, 3.888, 3.888], "face": "(110)", "cells_in_the_ending": 1, "outer_planes_before_relaxing": "Ir₂, NbIr at 1.4 Å, Ir₂ at 2.7 Å", "on_the_relaxed_bare_face": "each element's outermost atom lies at a depth of 0.0 Å for Ir and 1.2 Å for Nb", "note": "The lattice lengths are the unstrained crystal's, and the bare levels the strained film's.", "bare_work_function_eV": 4.58}, "fit": "1 cell of NbIr₃(110) on 1 of GaAs(110), with [001] along [1-10], in 22.6 Å² and 44 atoms; the film is strained by +2.8% and +2.8% in the plane and −1.0% along its normal", "values": {"electron_barrier_eV": 0.73, "hole_barrier_eV": 0.57, "work_of_separation_J_per_m2": 3.29, "shortest_distance_across_A": 2.31, "interface_dipole_eV": -0.02}, "standard_errors": {}, "definitions": {"electron_barrier_eV": "The substrate's conduction edge less the Fermi level.", "hole_barrier_eV": "The Fermi level less the substrate's valence edge.", "work_of_separation_J_per_m2": "The energy to part the interface into two relaxed slabs, with the film still strained.", "shortest_distance_across_A": "The shortest distance between an atom of the substrate and one of the film.", "interface_dipole_eV": "How far joining raises the film's levels against the substrate's, from where a common vacuum level puts them."}, "search": ["the learned potential PET-MAD, with D3's dispersion, relaxed 32 placings of 2 pairs of endings, and has a work of separation of 3.33 J/m² for this one", "GaAs ends, before relaxing and in one cell of its face, in GaAs, GaAs at 2.0 Å", "NbIr₃ ends, before relaxing and in one cell of its face, in Ir₂, NbIr at 1.4 Å, Ir₂ at 2.7 Å"], "other_endings": ["in the same DFT with NbIr₃ ending in NbIr, Ir₂ at 1.4 Å, NbIr at 2.7 Å, which ranks 0.77 J/m² behind: electron barrier 1.12 eV, hole barrier 0.19 eV, dipole −0.98 eV and work of separation 2.53 J/m², with a bare work function of 4.00 eV for NbIr₃ and Ir–Ga nearest across (its joined cell's furthest atom, of As, moved 0.87 Å)"], "bonding": "shortest distance across 2.31 Å (Ir–As, the film's atom first); contacts within 1.17 times their covalent radii and 0.7 Å of both atoms' shortest: Ir–As 8.9 per nm² at 2.31–2.32 Å, Ir–Ga 22.2 per nm² at 2.60–2.73 Å", "structure": {"cell_A": [[3.995, 0.0, 0.0], [0.0, 5.65, 0.0], [0.0, 0.0, 50.4]], "symbols": "Ga As Ga As Ga As Ga As Ga As Ga As Ga As Ga As Ga As Ga As Ga As Ga As Nb Ir Ir Ir Nb Ir Ir Ir Nb Ir Ir Ir Nb Ir Ir Ir Nb Ir Ir Ir", "substrate_atoms": 24, "positions_from_the_learned_potential_A": [[1.99, 2.42, 7.85], [3.99, 1.23, 7.18], [3.99, 0.01, 9.34], [1.99, 4.25, 9.44], [2.0, 2.81, 11.44], [3.99, 1.39, 11.4], [0.0, 0.0, 13.42], [2.0, 4.24, 13.42], [2.0, 2.82, 15.41], [0.0, 1.41, 15.41], [0.0, 0.0, 17.41], [2.0, 4.24, 17.41], [2.0, 2.82, 19.41], [0.0, 1.41, 19.41], [0.0, 0.0, 21.41], [2.0, 4.24, 21.41], [2.0, 2.82, 23.4], [0.0, 1.41, 23.4], [3.99, 0.02, 25.43], [2.0, 4.28, 25.36], [2.0, 2.75, 27.21], [0.01, 1.37, 27.49], [3.99, 0.97, 30.0], [2.0, 3.87, 29.39], [3.99, 3.87, 43.21], [3.99, 1.04, 43.22], [1.99, 2.47, 42.13], [1.99, 5.26, 42.13], [3.99, 1.05, 40.67], [3.99, 3.87, 40.67], [1.99, 5.28, 39.32], [1.99, 2.45, 39.32], [3.99, 3.87, 37.95], [3.99, 1.05, 37.95], [1.99, 2.46, 36.59], [1.99, 5.28, 36.6], [3.99, 1.04, 35.25], [3.99, 3.87, 35.21], [1.99, 5.27, 33.87], [1.99, 2.47, 33.89], [3.99, 3.86, 32.49], [3.99, 1.04, 32.6], [2.0, 2.39, 31.18], [1.99, 5.35, 31.16]], "relaxed_positions_A": [[1.99, 2.42, 7.85], [3.99, 1.23, 7.18], [3.99, 0.01, 9.34], [1.99, 4.25, 9.44], [2.0, 2.81, 11.44], [3.99, 1.39, 11.4], [0.0, 0.0, 13.42], [2.0, 4.24, 13.42], [2.0, 2.82, 15.41], [0.0, 1.41, 15.41], [0.0, 0.0, 17.41], [2.0, 4.24, 17.41], [2.0, 2.82, 19.41], [0.0, 1.41, 19.41], [0.0, 0.0, 21.41], [2.0, 4.24, 21.41], [2.0, 2.82, 23.4], [0.0, 1.41, 23.4], [3.99, 0.01, 25.43], [2.0, 4.27, 25.36], [2.0, 2.74, 27.22], [-0.0, 1.35, 27.5], [3.99, 0.98, 30.03], [2.0, 3.87, 29.42], [3.99, 3.88, 43.23], [3.99, 1.04, 43.24], [1.99, 2.48, 42.15], [1.99, 5.26, 42.15], [3.99, 1.05, 40.69], [3.99, 3.87, 40.69], [1.99, 5.29, 39.34], [1.99, 2.46, 39.34], [3.99, 3.87, 37.98], [3.99, 1.05, 37.98], [1.99, 2.46, 36.61], [1.99, 5.29, 36.62], [3.99, 1.05, 35.24], [3.99, 3.87, 35.25], [1.99, 5.25, 33.9], [1.99, 2.5, 33.92], [3.99, 3.86, 32.54], [3.99, 1.06, 32.63], [1.99, 2.41, 31.22], [1.99, 5.34, 31.2]], "largest_force_eV_per_A": 0.023}, "notes_on_the_results": {"warnings": ["The crystals have begun to react or mix, and the values include that. These atoms have lost at least half of their shortest bonds to their own crystal, and are bonded to the other: 1 Ga of GaAs (from As to Ir) and 1 As of GaAs (from Ga to Ir)."]}, "run_times": ["structure search with the learned potential PET-MAD and D3 (44 atoms): 95 s on 16 vCPUs (AMD EPYC).", "r²SCAN+rVV10 potentials and edges of a bulk crystal in our DFT code (2 atoms): 9 s on 16 vCPUs (Intel Xeon).", "HSE06 band edges of a bulk crystal in our DFT code (2 atoms): 11 s on 16 vCPUs (Intel Xeon).", "r²SCAN+rVV10 relaxation of a slab in our DFT code, 5 runs (20 to 44 atoms): 18 to 105 s each on 16 vCPUs (AMD EPYC, Intel Xeon).", "r²SCAN+rVV10 single point of a slab in our DFT code, 5 runs (20 to 44 atoms): 36 to 141 s each on 16 vCPUs (Intel Xeon)."]}